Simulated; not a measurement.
{"formula": "KCmCl4", "space_group": "P-1", "property": "effective masses", "method": {"name": "r²SCAN+rVV10 without spin–orbit coupling or phonons, as the bare bands' conductivity masses, averaged over each edge's carriers at 300 K", "program": "The DFT code and BoltzTraP2 26.3.1"}, "notes": ["A carrier's mass is the harmonic mean over directions.", "The distance to the next band is the least at one k-point, among the states within 0.1 eV of the edge.", "The moments are held in their order, which a real crystal may have lost at 300 K. Another order, even of nearly the same energy, can halve or double a heavy mass.", "Values are capped at 50 mₑ. A heavier mass is only rough, and the interpolation's noise can make it far too light.", "In reality an actinide's 5f bands are much changed by spin–orbit coupling and by correlation, which are left out, so the figures for any edge that is made of them are only a rough guide.", "Coordinates of k are in the reciprocal axes of the conventional cell.", "The remaining notes are on the crystal's structure and ground state.", "Nearly all the compounds of Cm from which the hull is built are copies of like elements' compounds, so a missing competing phase is likelier than usual.", "The gap of a halide in r²SCAN+rVV10 is typically 25 to 35% too narrow, by our tests.", "With spin–orbit coupling a gap in r²SCAN+rVV10 is usually too narrow, so it needn't be nearer the real one than the gap without.", "r²SCAN+rVV10 can choose the wrong magnetic order, or give one to a crystal that really has none."], "caution": "Some of these results are doubtful; see the notes after them.", "values": {"electron_mass_mₑ": "over 50", "electron_masses_by_direction_mₑ": {"at 4° from [1−10]": "over 50", "at 2° from [110]": "over 50", "along c": "over 50"}, "electron_density_of_states_mass_mₑ": 30, "effective_density_of_conduction_states_at_300_K_per_cm3": 4.1e+21, "conduction_bottom_at": "zone-boundary point k = (0.5, 0.5, 0)", "distance_to_the_next_conduction_band_of_its_spin_eV": 0.04, "hole_mass_mₑ": 7.4, "hole_masses_by_direction_mₑ": {"at 18° from [1−10]": 4.0, "at 21° from [110]": 8.7, "along c": 22}, "hole_density_of_states_mass_mₑ": 9.3, "effective_density_of_valence_states_at_300_K_per_cm3": 7.1e+20, "valence_top_at": "near k = (0.12, 0.02, 0.38)", "distance_to_the_next_valence_band_of_its_spin_eV": 0.0}, "structure": {"cell": {"a": 6.536, "b": 6.811, "c": 7.601, "alpha": 89.51, "beta": 91, "gamma": 80.83}, "sites": [["K", "2i", 0.2221, 0.2095, 0.0416], ["Cm", "2i", 0.2052, 0.7054, 0.4431], ["Cl", "2i", 0.0758, 0.4968, 0.7277], ["Cl", "2i", 0.0984, 0.9919, 0.6998], ["Cl", "2i", 0.3555, 0.7531, 0.1249], ["Cl", "2i", 0.4144, 0.2995, 0.4047]], "relaxed_in": "r²SCAN+rVV10", "starting_structure": "a guess, made by putting other elements into another crystal's structure, with its cell estimated from like compounds, by learned potentials and a fit to DFT's volumes"}, "ground_state": {"method": "r²SCAN+rVV10", "program": "dft", "energy_above_hull_meV_per_atom": 28, "magnetic_order": "antiferromagnetic"}, "notes_on_the_results": {"notes": ["Electrons, whose edge lies at the zone-boundary point k = (0.5, 0.5, 0): 150 mₑ at 4° from [1−10], 450 at 2° from [110] and 13000 along c, with a harmonic mean of 340. Their density-of-states mass, with all bands and valleys, is 29.9 mₑ. At the edge's own wavevector, the next band of its spin lies 0.07 eV higher. Among the states within 0.1 eV of the edge, that vertical distance falls to about 0.04 eV.", "HSE06 puts the conduction bottom at zone-boundary point k = (0.5, 0, 0), so the electrons' masses may differ from these.", "HSE06 puts the valence top at Γ, so the holes' masses may differ from these."], "on_the_method": {"known_error": "We have no test on magnets or on bands as narrow as its electrons' and holes', whose masses depend strongly on the functional, and whose real carriers often hop as small polarons."}}, "run_times": {"this_property": ["r²SCAN+rVV10 single point with band energies, 6 runs (12 atoms, 120 k-points, spin-polarised): from 1.9 min (bands at 1 k-point) to 5.6 min (bands at 320 k-points) on 16 vCPUs (Intel Xeon), summing to 21 min.", "BoltzTraP2, band interpolation and Boltzmann transport (12 atoms, 28 bands, 531 irreducible k-points): 14 s on 4 vCPUs (AMD EPYC).", "Together these used 5.6 vCPU-hours."]}}